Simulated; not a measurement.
{"title": "Ordered monolayers of R–PO(OH)₂ (R = octadecyl) on bare β-Mo₂N(001)", "method": "Plane-wave PAW DFT in VASP 6.6.1, at 0 K with no vibrations. rev-vdW-DF2 relaxed the structures, and r²SCAN+rVV10, optB88-vdW and BEEF-vdW are single points on those. The three vdW-DFs use VASP's recommended PAW datasets at 500 eV, and r²SCAN+rVV10 harder ones at 600 eV. The single points have real-space projectors, a dipole correction and on a metal a finer mesh of k-points than the relaxations. Smearing is Gaussian, of 0.15 eV on a metal and otherwise 0.03, and energies are extrapolated to none. At each density, rigid molecules with extended chains were packed from random starts, the learned potential PET-MAD-S with D3 relaxed and varied the best of those, and DFT relaxed the lowest few. The free molecule is the lowest of up to four conformers, with its chain extended. A second search on the potential began from the lowest arrangements of the heads and their protons that it had found with ethyl tails.", "known_errors": "This kind of calculation missed our marks against measured monolayers, each of which was compared at its measured density, or else at the one with the lowest energy per molecule. For 33 layers the change of work function was off by 0.5 to 0.6 eV (69 to 87%, by the functional), mostly too negative, which is about as poor as guessing one value. Only 8 of those were measured from a clean face, and there rev-vdW-DF2 was off by 0.4 eV (56%). The tilts of 22 were off by 23° (109%), mostly too large. The thicknesses of 13 were off by 18%, and the densities of 18 by 19%, both mostly too small. The energies are unchecked. A second, harder search of 55 random layers found a packing over 0.1 eV lower for 3 of them, by up to 0.3 eV (16%). It moved their changes of work function, which depend strongly on the packing, by about 0.14 eV (12%) on average, and by up to 1.6 eV. Finer k-points moved 16 layers' energies by at most 0.02 eV (0.3% on average). The layer is a perfect crystal with at most three molecules in its cell, on a flat face. So small a cell can space the heads unevenly, which overstates a layer's crowding. A real layer has disordered chains, domains and pinholes, and may rebuild the face, as thiolates do on Cu, Ag and Au by binding adatoms. The search started from the stated form of the head, with acidic protons free to move, so another form may be lower. No barrier to forming the layer, or to its falling apart, was calculated. The energies leave out the entropy that a gas loses on binding, and any solvent, so they don't by themselves say which density forms. ", "face": {"name": "bare β-Mo₂N(001)", "made": "The slab was cut from the bulk crystal, with 4 atomic layers. The lowest 2 are held at the bulk's places. The best arrangements from annealing with the learned potential PET-MAD-S were at most 0.01 eV lower in DFT. It keeps the lattice constants of r²SCAN+rVV10, and was relaxed again in each layer's own cell.", "caveat": "In r²SCAN+rVV10 this slab is slightly lower with weak magnetic moments, which may be an artefact of the functional. The values here are with no spin.", "known_error": "The values are for the face as it was prepared, unless a doubt says otherwise. "}, "molecule": {"formula": "C₁₈H₃₉O₃P", "smiles": "OP(=O)(O)CCCCCCCCCCCCCCCCCC", "R": "octadecyl"}, "equation": "R–PO(OH)₂ → RPO₃H* + ½ H₂", "notation": "* marks what is on the face, and a negative energy is downhill from the clean face and the gas. A tilt is from the face's normal, and the thickness runs from the clean face's highest atom to each molecule's highest, both other than H, and is averaged over the cell's molecules. The change of work function is that of the vacuum level over the face, against that under the slab.", "layers": [{"molecules_per_nm²": 3.69, "area_per_molecule_Å²": 27.1, "molecules_in_the_cell": 2, "k_points": "5×7", "energy_of_the_equation_per_molecule_eV": {"rev-vdW-DF2": -4.58, "r²SCAN+rVV10": -4.84, "optB88-vdW": -5.31}, "energy_per_area_in_rev-vdW-DF2_eV_per_nm²": -16.9, "work_function_of_the_clean_slab_eV": {"rev-vdW-DF2": 4.13, "r²SCAN+rVV10": 3.8, "optB88-vdW": 4.15, "BEEF-vdW": 4.06}, "tilt_of_each_tail_degrees": [48, 48], "thickness_Å": 18.4, "gauche_bonds_within_the_cell's_tails": 0, "each_molecule's_bonds_to_the_face_Å": ["O–Mo 2.13, O–Mo 2.14, O–Mo 2.20", "O–Mo 2.13, O–Mo 2.17, O–Mo 2.24"], "packings_relaxed_with_the_potential": 236, "DFT's_other_packings_above_it_eV_per_molecule": [0.06, 0.16, 0.18], "doubts": ["Some of these results are doubtful; see the notes after them."], "notes_on_the_results": {"doubts": ["Protons moved as it relaxed. In each cell the molecules have given 1 to the face, where by the equation they give none. The values are of the relaxed structure."]}}], "structure_of_one_layer": {"molecules_per_nm²": 3.69, "cell_Å": [[-3.004, 9.011, 0.0], [-6.007, 0.0, 0.0], [0.0, 0.0, 54.0]], "atoms_Å": ["Mo -6.01 3.00 1.00 held", "N -1.50 1.50 1.11 held", "Mo 0.00 0.00 1.22 held", "Mo -4.51 1.50 2.97 held", "N -3.00 0.00 3.09 held", "Mo -7.51 7.51 3.20 held", "Mo -0.02 0.01 5.05", "N -4.51 7.51 5.03", "Mo -3.01 6.00 5.30", "Mo -7.48 7.54 6.91", "N -6.03 5.97 7.22", "Mo -4.47 7.43 7.10", "Mo -3.00 0.00 1.00 held", "N -7.51 7.51 1.11 held", "Mo -6.01 6.01 1.22 held", "Mo -4.51 7.51 2.97 held", "N -3.00 6.01 3.09 held", "Mo -4.51 4.51 3.20 held", "Mo -5.98 6.00 5.14", "N -1.50 4.50 5.10", "Mo -6.00 3.02 5.37", "Mo -4.62 4.36 7.12", "N -2.99 3.01 7.85", "Mo -1.73 4.57 7.16", "Mo -3.00 6.01 1.00 held", "N -4.51 4.51 1.11 held", "Mo -3.00 3.00 1.22 held", "Mo -1.50 4.51 2.97 held", "N -6.01 3.00 3.09 held", "Mo -1.50 1.50 3.20 held", "Mo -3.01 3.02 5.12", "N -4.51 1.52 5.06", "Mo -2.98 -0.00 5.28", "Mo -1.47 1.59 7.07", "N -0.00 0.04 7.09", "Mo -4.31 1.48 7.10", "O 1.42 1.29 9.21", "P 0.33 2.35 9.63", "O -1.05 1.83 9.15", "O 0.70 3.77 9.13", "C 0.35 2.31 11.44", "C 1.78 2.27 12.02", "C 1.85 1.56 13.38", "C 3.29 1.31 13.84", "C 3.39 0.53 15.15", "C 4.84 0.23 15.56", "C 4.95 -0.56 16.86", "C 6.40 -0.86 17.27", "C 6.52 -1.65 18.57", "C 7.96 -1.94 18.98", "C 8.08 -2.74 20.27", "C 9.53 -3.03 20.68", "C 9.64 -3.83 21.98", "C 11.08 -4.13 22.39", "C 11.19 -4.92 23.69", "C 12.63 -5.21 24.12", "C 12.73 -5.98 25.44", "C 14.17 -6.28 25.85", "H 3.03 3.00 8.88", "H -0.25 3.15 11.83", "H -0.19 1.38 11.70", "H 2.44 1.73 11.32", "H 2.19 3.29 12.09", "H 1.30 2.14 14.15", "H 1.33 0.59 13.31", "H 3.82 0.76 13.04", "H 3.82 2.28 13.94", "H 2.88 1.08 15.96", "H 2.84 -0.43 15.04", "H 5.34 -0.33 14.75", "H 5.40 1.18 15.66", "H 4.40 -1.52 16.76", "H 4.45 -0.01 17.68", "H 6.95 0.10 17.37", "H 6.90 -1.41 16.45", "H 5.97 -2.61 18.47", "H 6.01 -1.10 19.39", "H 8.47 -2.50 18.16", "H 8.52 -0.99 19.08", "H 7.57 -2.20 21.09", "H 7.53 -3.70 20.17", "H 10.08 -2.08 20.79", "H 10.04 -3.58 19.87", "H 9.09 -4.79 21.87", "H 9.13 -3.29 22.79", "H 11.60 -4.68 21.58", "H 11.64 -3.17 22.50", "H 10.68 -4.37 24.50", "H 10.64 -5.87 23.59", "H 13.19 -4.26 24.21", "H 13.14 -5.78 23.32", "H 12.22 -5.40 26.23", "H 12.16 -6.93 25.35", "H 14.69 -6.87 25.07", "H 14.74 -5.35 25.99", "H 14.22 -6.85 26.79", "O -2.20 5.28 9.16", "P -2.70 6.64 9.64", "O -4.07 7.13 9.17", "O -1.56 7.71 9.14", "C -2.59 6.66 11.43", "C -1.14 6.47 11.90", "C -1.04 5.97 13.34", "C 0.40 5.74 13.78", "C 0.52 5.05 15.14", "C 1.97 4.77 15.54", "C 2.10 3.99 16.85", "C 3.55 3.70 17.24", "C 3.68 2.90 18.53", "C 5.12 2.61 18.92", "C 5.25 1.81 20.22", "C 6.70 1.52 20.62", "C 6.81 0.72 21.91", "C 8.26 0.43 22.32", "C 8.37 -0.36 23.62", "C 9.81 -0.64 24.04", "C 9.91 -1.43 25.35", "C 11.36 -1.69 25.78", "H -1.69 8.72 9.32", "H -3.04 7.59 11.82", "H -3.23 5.82 11.78", "H -0.63 5.74 11.24", "H -0.59 7.42 11.79", "H -1.54 6.69 14.03", "H -1.61 5.02 13.43", "H 0.91 5.12 13.02", "H 0.95 6.70 13.80", "H 0.03 5.66 15.92", "H -0.04 4.09 15.11", "H 2.47 4.20 14.73", "H 2.53 5.72 15.62", "H 1.54 3.04 16.76", "H 1.60 4.56 17.66", "H 4.10 4.66 17.33", "H 4.04 3.15 16.41", "H 3.12 1.95 18.43", "H 3.18 3.45 19.35", "H 5.63 2.07 18.10", "H 5.68 3.57 19.03", "H 4.74 2.36 21.04", "H 4.70 0.86 20.11", "H 7.24 2.48 20.72", "H 7.20 0.98 19.80", "H 6.26 -0.24 21.80", "H 6.30 1.27 22.73", "H 8.77 -0.12 21.51", "H 8.80 1.39 22.43", "H 7.85 0.18 24.43", "H 7.82 -1.32 23.51", "H 10.35 0.31 24.15", "H 10.33 -1.20 23.24", "H 9.38 -0.88 26.15", "H 9.38 -2.39 25.24", "H 11.91 -2.24 24.99", "H 11.89 -0.74 25.95", "H 11.41 -2.28 26.70"]}, "run_times": ["rev-vdW-DF2 relaxation of a molecule in VASP, with the learned potential PET-MAD-S choosing the steps, 3 runs (61 atoms): 573 to 789 s each on 32 vCPUs (AMD EPYC).", "single points of a molecule in VASP, in rev-vdW-DF2, optB88-vdW, BEEF-vdW (61 atoms): 480 s on 32 vCPUs (AMD EPYC).", "single points of a molecule in VASP, in r²SCAN+rVV10 (61 atoms): 666 s on 32 vCPUs (Intel Xeon).", "rev-vdW-DF2 relaxation of a molecule in VASP, with the learned potential PET-MAD-S choosing the steps (2 atoms): 160 s on 8 vCPUs (AMD EPYC).", "single points of a molecule in VASP, in rev-vdW-DF2, optB88-vdW, BEEF-vdW (2 atoms): 206 s on 8 vCPUs (AMD EPYC).", "single points of a molecule in VASP, in r²SCAN+rVV10 (2 atoms): 183 s on 8 vCPUs (AMD EPYC).", "search over packings with the learned potential PET-MAD-S and D3, 6 runs (60 to 156 atoms): 715 to 2,443 s each on 32 vCPUs (AMD EPYC, Intel Xeon).", "rev-vdW-DF2 relaxation in VASP, with the learned potential PET-MAD-S choosing the steps, 4 runs (156 atoms): 11,386 to 23,928 s each on 32 vCPUs (AMD EPYC, Intel Xeon).", "rev-vdW-DF2 relaxation in VASP, with the learned potential PET-MAD-S choosing the steps, 2 runs (36 atoms): 4,789 to 5,221 s each on 16 vCPUs (AMD EPYC).", "single points in VASP, in rev-vdW-DF2, optB88-vdW, BEEF-vdW (156 atoms): 8,248 s on 32 vCPUs (AMD EPYC).", "single points in VASP, in r²SCAN+rVV10, 2 runs (36 to 156 atoms): 4,703 to 13,004 s each on 32 vCPUs (AMD EPYC).", "single points in VASP, in rev-vdW-DF2, with spin (156 atoms): 4,950 s on 32 vCPUs (AMD EPYC).", "single points in VASP, in rev-vdW-DF2, optB88-vdW, BEEF-vdW (36 atoms): 7,157 s on 16 vCPUs (Intel Xeon)."]}